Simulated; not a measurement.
{"material": "Ibam Na₃AgO₂(110) on Fm-3m GeTe(100)", "family": "junctions of semiconductors and insulators", "design": {"substrate": "GeTe Fm-3m", "film": "Na3AgO2", "fit": 1}, "method": "One abrupt interface between two stoichiometric slabs in vacuum, at 0 K, with the film strained to the substrate. Indices are on the axes of each space group's standard setting. Each crystal was relaxed beforehand in r²SCAN+rVV10 in VASP. The learned potential PET-MAD ranked its faces and endings, and with D3 chose the arrangement, and but for magnetic metals and some other magnets set the film's thinning and inner displacements and each slab's far face, which DFT holds as they are. r²SCAN+rVV10 in our DFT code (PAW, 480 eV, dipole correction) relaxed up to 6 Å on each side of the interface, and the same atoms of each slab alone, for up to three pairs of endings. The values are those of the pair with the highest work of separation less the cost of its two cuts, which is the potential's less what the bare slabs gain in DFT. Band edges are those of the unstrained bulk crystals in HSE06, plus any spin–orbit shift from r²SCAN in VASP, lined up by the atoms' potentials in each slab's middle, and followed to the interface along any field there.", "check_against_measurements": {"summary": "The valence offsets were compared with published measurements on 103 pairs, whatever face was measured, and the conduction offsets on 40, many of them derived from measured gaps. They were 0.91 and 0.93 eV off (root mean square). Half of the valence offsets were within 0.38 eV, but 19 missed by over 1 eV, and the worst by 3.9 eV. Sorted afterwards, those with a face that is said to be made neutral by a partly filled plane, or with a warning of a field, did no better than predicting no change, and those with a gap of over 6 eV were about 1.2 eV off. The work and the dipole are unchecked. About a fifth of the library was added after this comparison: most of its magnets, ordered alloys and semimetals, every crystal of over 24 atoms, and those with Pr, Nd or a noble gas.", "properties": {"valence offset": {"bar": "missed, with a mean error in a change of 0.92 eV, against a bar of 0.35 and 1.76 for predicting no change", "least_change_taken_as_resolved": "0.95 eV"}, "conduction offset": {"bar": "missed, with a mean error in a change of 0.70 eV, against a bar of 0.35 and 1.42 for predicting no change", "least_change_taken_as_resolved": "0.95 eV"}}}, "known_limit": "Our DFT code often warns that a k-mesh, which is shifted off Γ, lacks the crystal's symmetry. For 107 bulk crystals with that warning, the HSE06 gaps were within 0.1 eV of VASP's. Its effect on the slabs is untested.", "warnings": ["Spin–orbit coupling may close or invert GeTe's gap, which these edges don't allow for, so they may be out by a few tenths of an eV.", "Nothing tests how far the two crystals would react in time, or whether this interface could be grown. Other faces, endings or oxygen contents can give very different values."], "caution": "Some of these results are doubtful; see the notes after them.", "substrate": {"formula": "GeTe", "space_group": "Fm-3m", "lattice_lengths_A": [5.945, 5.945, 5.945], "face": "(100)", "cells_in_the_ending": 1, "outer_planes_before_relaxing": "GeTe, GeTe at 3.0 Å", "on_the_relaxed_bare_face": "each element's outermost atom lies at a depth of 0.0 Å for Te and 0.2 Å for Ge", "hse06_gap_eV": 0.28, "r2scan_rvv10_gap_without_spin_orbit_coupling_eV": 0.12, "spin_orbit_coupling_included": true, "bare_ionisation_energy_eV": 4.33, "bare_electron_affinity_eV": 4.04}, "film": {"formula": "Na3AgO2", "space_group": "Ibam", "lattice_lengths_A": [5.398, 10.775, 5.832], "face": "(110)", "cells_in_the_ending": 1, "outer_planes_before_relaxing": "Na, O at 0.4 Å, Na₂ at 1.3 Å, O at 1.7 Å (the cut goes through a plane of Na₂, and leaves it partly filled, with Na)", "on_the_relaxed_bare_face": "each element's outermost atom lies at a depth of 0.0 Å for Na, 0.5 Å for O and 2.3 Å for Ag", "note": "The lattice lengths are the unstrained crystal's, and the bare levels the strained film's.", "hse06_gap_eV": 2.29, "r2scan_rvv10_gap_without_spin_orbit_coupling_eV": 1.51, "spin_orbit_coupling_included": true, "bare_ionisation_energy_eV": 3.14, "bare_electron_affinity_eV": 0.85}, "fit": "2 cells of Na₃AgO₂(110) on 4 of GeTe(100), with [001] along [001], in 70.7 Å² and 184 atoms; the film is strained by +1.9% and −1.3% in the plane and +0.0% along its normal", "values": {"valence_offset_eV": -0.72, "conduction_offset_eV": 1.3, "work_of_separation_J_per_m2": 0.84, "shortest_distance_across_A": 1.82, "interface_dipole_eV": -1.9, "alignment": "straddling (type I), with the lower conduction edge in GeTe and the higher valence edge in GeTe"}, "standard_errors": {}, "definitions": {"valence_offset_eV": "The film's valence edge less the substrate's.", "conduction_offset_eV": "The film's conduction edge less the substrate's.", "work_of_separation_J_per_m2": "The energy to part the interface into two relaxed slabs, with the film still strained.", "shortest_distance_across_A": "The shortest distance between an atom of the substrate and one of the film.", "interface_dipole_eV": "How far joining raises the film's levels against the substrate's, from where a common vacuum level puts them."}, "search": ["the learned potential PET-MAD, with D3's dispersion, relaxed 32 placings, and has a work of separation of 0.93 J/m² for this one", "GeTe ends, before relaxing and in one cell of its face, in GeTe, GeTe at 3.0 Å", "Na₃AgO₂ ends, before relaxing and in one cell of its face, in Na, O at 0.4 Å, Na₂ at 1.3 Å, O at 1.7 Å (the cut goes through a plane of Na₂, and leaves it partly filled, with Na)"], "other_endings": [], "bonding": "shortest distance across 1.82 Å (O–Ge, the film's atom first); contacts within 1.17 times their covalent radii and 0.7 Å of both atoms' shortest: O–Ge 1.4 per nm² at 1.82 Å, Na–Te 8.5 per nm² at 3.01–3.53 Å, Na–Ge 4.2 per nm² at 3.09–3.24 Å", "structure": {"cell_A": [[4.204, 4.204, 0.0], [-8.407, 8.407, 0.0], [0.0, 0.0, 60.48]], "symbols": "Ge Te Ge Te Ge Te Ge Te Ge Te Ge Te Ge Te Ge Te Ge Te Ge Te Ge Te Ge Te Ge Te Ge Te Ge Te Ge Te Ge Te Ge Te Ge Te Ge Te Ge Te Ge Te Ge Te Ge Te Ge Te Ge Te Ge Te Ge Te Ge Te Ge Te Ge Te Ge Te Na O Na Na O Ag Ag O Na Na O Na Na O Na Na O Ag Ag O Na Na O Na Na O Na Na O Ag Ag O Na Na O Na Na O Na Na O Ag Ag O Na Na O Na Na O Na Na O Ag Ag O Na Na O Na Na O Na Na O Ag Ag O Na Na O Na Na O Na Na O Ag Ag O Na Na O Na Na O Na Na O Ag Ag O Na Na O Na Na O Na Na O Ag Ag O Na Na O Na Na O Na Na O Ag Ag O Na Na O Na", "substrate_atoms": 64, "positions_from_the_learned_potential_A": [[-2.1, 6.47, 7.0], [0.0, 8.29, 6.82], [-4.21, 4.3, 9.66], [-2.1, 6.2, 9.78], [-2.1, 6.31, 12.8], [-4.2, 4.2, 12.8], [0.0, 8.41, 15.77], [-2.1, 6.31, 15.77], [-2.1, 6.31, 18.75], [0.0, 8.41, 18.75], [0.0, 8.41, 21.72], [-2.1, 6.31, 21.72], [-2.02, 6.3, 24.79], [-0.08, 8.41, 24.76], [-4.03, 4.28, 27.52], [-2.22, 6.31, 27.54], [-6.3, 6.47, 7.0], [-4.2, 8.29, 6.82], [-4.21, 8.5, 9.66], [-2.1, 10.41, 9.78], [-2.1, 10.51, 12.8], [-4.2, 8.41, 12.8], [-4.2, 8.41, 15.77], [-2.1, 10.51, 15.77], [-2.1, 10.51, 18.75], [-4.2, 8.41, 18.75], [-4.2, 8.41, 21.72], [-2.1, 10.51, 21.72], [-6.26, 6.27, 24.69], [-4.29, 8.4, 24.75], [-4.04, 8.32, 27.48], [-2.22, 10.33, 27.81], [2.1, 2.27, 7.0], [-4.2, 12.49, 6.82], [-0.0, 0.09, 9.66], [-6.3, 10.41, 9.78], [2.1, 2.1, 12.8], [0.0, 0.0, 12.8], [0.0, 0.0, 15.77], [2.1, 2.1, 15.77], [2.1, 2.1, 18.75], [0.0, 0.0, 18.75], [0.0, 0.0, 21.72], [2.1, 2.1, 21.72], [-6.36, 10.38, 24.72], [0.0, 0.05, 24.66], [-4.3, 12.44, 28.2], [2.02, 2.2, 27.72], [-2.1, 2.27, 7.0], [0.0, 4.08, 6.82], [-0.0, 4.3, 9.66], [2.1, 6.2, 9.78], [2.1, 6.31, 12.8], [0.0, 4.2, 12.8], [-0.0, 4.2, 15.77], [2.1, 6.31, 15.77], [2.1, 6.31, 18.75], [-0.0, 4.2, 18.75], [-0.0, 4.2, 21.72], [2.1, 6.31, 21.72], [2.19, 6.16, 24.72], [0.01, 4.29, 24.76], [0.02, 4.03, 27.52], [-1.99, 2.19, 27.61], [-1.9, 3.24, 53.66], [-1.89, 9.49, 53.17], [-3.98, 5.43, 52.51], [-1.48, 7.4, 52.56], [0.71, 7.47, 51.98], [-4.31, 8.07, 51.34], [-2.26, 10.16, 51.28], [-2.89, 6.66, 50.76], [-2.74, 4.48, 50.17], [-0.62, 6.58, 50.17], [-2.65, 10.69, 49.3], [-2.41, 8.32, 48.93], [-4.51, 6.21, 48.93], [-0.07, 8.09, 48.49], [-2.05, 3.78, 47.67], [0.05, 5.88, 47.67], [-4.0, 7.82, 47.19], [-2.61, 6.44, 46.51], [-0.51, 8.54, 46.51], [-1.23, 5.06, 45.83], [-3.17, 9.1, 45.35], [-5.27, 7.0, 45.35], [-0.96, 8.99, 44.52], [-0.72, 6.65, 44.09], [-2.82, 4.54, 44.1], [-4.68, 8.51, 43.67], [-2.46, 8.39, 42.84], [-4.57, 6.29, 42.84], [-2.31, 6.13, 42.36], [-0.93, 4.75, 41.68], [1.18, 6.85, 41.68], [-1.64, 9.68, 41.0], [-1.49, 7.42, 40.52], [-3.59, 5.32, 40.52], [0.73, 7.3, 39.7], [-5.34, 7.06, 39.27], [-3.23, 9.16, 39.27], [-3.0, 6.82, 38.84], [-0.78, 6.71, 38.01], [-2.88, 4.6, 38.01], [-2.73, 10.75, 37.54], [-1.34, 9.37, 36.86], [-3.44, 7.27, 36.86], [0.04, 7.99, 36.18], [-6.11, 7.83, 35.7], [-4.0, 9.93, 35.7], [-3.89, 7.73, 34.89], [-3.65, 5.39, 34.44], [-1.54, 7.49, 34.44], [-1.31, 5.1, 34.11], [-5.39, 7.13, 33.19], [-3.28, 9.21, 33.18], [-1.06, 9.16, 32.6], [0.35, 7.75, 32.03], [-1.75, 5.66, 32.17], [-4.64, 8.42, 31.48], [-4.27, 6.2, 30.78], [-2.47, 8.47, 30.69], [-2.12, 6.31, 30.31], [-6.04, 8.43, 29.77], [-4.0, 9.55, 53.66], [0.21, 3.19, 53.17], [2.33, 3.32, 52.51], [0.62, 1.1, 52.56], [-5.59, 9.57, 51.98], [2.0, 5.96, 51.34], [-0.16, 3.86, 51.28], [3.41, 4.56, 50.76], [-4.84, 10.78, 50.17], [-6.93, 8.68, 50.17], [-0.54, 4.39, 49.3], [-0.3, 2.01, 48.93], [1.79, 4.11, 48.93], [-6.38, 10.19, 48.49], [-4.15, 10.08, 47.67], [-6.26, 7.98, 47.67], [2.31, 5.72, 47.19], [3.69, 4.34, 46.51], [1.59, 2.23, 46.51], [-3.33, 11.37, 45.83], [-1.07, 2.8, 45.35], [1.03, 4.9, 45.35], [1.14, 2.68, 44.52], [-7.02, 8.75, 44.09], [-4.92, 10.85, 44.1], [1.62, 6.41, 43.67], [-0.36, 2.09, 42.84], [1.74, 4.19, 42.84], [3.99, 4.03, 42.36], [-3.03, 11.06, 41.68], [-5.13, 8.95, 41.68], [0.46, 3.37, 41.0], [0.61, 1.11, 40.52], [2.72, 3.21, 40.52], [-5.58, 9.4, 39.7], [0.97, 4.96, 39.27], [-1.13, 2.86, 39.27], [3.31, 4.72, 38.84], [-7.08, 8.81, 38.01], [-4.98, 10.91, 38.01], [-0.62, 4.45, 37.54], [0.76, 3.07, 36.86], [2.86, 5.17, 36.86], [-6.26, 10.09, 36.18], [0.2, 5.73, 35.7], [-1.9, 3.63, 35.7], [2.42, 5.6, 34.88], [2.65, 3.3, 34.44], [0.53, 1.19, 34.42], [-3.43, 11.45, 34.0], [0.86, 5.02, 33.2], [-1.24, 2.91, 33.17], [1.0, 2.83, 32.55], [-5.97, 9.87, 32.06], [-3.83, 11.93, 32.01], [1.64, 6.23, 31.46], [1.98, 4.11, 30.77], [-0.48, 2.22, 30.61], [4.18, 4.21, 30.02], [-0.0, 6.23, 29.77]], "relaxed_positions_A": [[-2.1, 6.47, 7.0], [0.0, 8.29, 6.82], [-4.21, 4.3, 9.66], [-2.1, 6.2, 9.78], [-2.1, 6.31, 12.8], [-4.2, 4.2, 12.8], [0.0, 8.41, 15.77], [-2.1, 6.31, 15.77], [-2.1, 6.31, 18.75], [0.0, 8.41, 18.75], [0.0, 8.41, 21.72], [-2.1, 6.31, 21.72], [-1.95, 6.3, 24.8], [-0.03, 8.43, 24.74], [-3.95, 4.28, 27.5], [-2.13, 6.31, 27.54], [-6.3, 6.47, 7.0], [-4.2, 8.29, 6.82], [-4.21, 8.5, 9.66], [-2.1, 10.41, 9.78], [-2.1, 10.51, 12.8], [-4.2, 8.41, 12.8], [-4.2, 8.41, 15.77], [-2.1, 10.51, 15.77], [-2.1, 10.51, 18.75], [-4.2, 8.41, 18.75], [-4.2, 8.41, 21.72], [-2.1, 10.51, 21.72], [-6.18, 6.29, 24.75], [-4.25, 8.41, 24.74], [-3.96, 8.29, 27.48], [-2.18, 10.36, 27.78], [2.1, 2.27, 7.0], [-4.2, 12.49, 6.82], [-0.0, 0.09, 9.66], [-6.3, 10.41, 9.78], [2.1, 2.1, 12.8], [0.0, 0.0, 12.8], [0.0, 0.0, 15.77], [2.1, 2.1, 15.77], [2.1, 2.1, 18.75], [0.0, 0.0, 18.75], [0.0, 0.0, 21.72], [2.1, 2.1, 21.72], [-6.16, 10.51, 24.76], [-0.02, -0.0, 24.64], [-4.28, 12.45, 28.2], [2.02, 2.16, 27.68], [-2.1, 2.27, 7.0], [0.0, 4.08, 6.82], [-0.0, 4.3, 9.66], [2.1, 6.2, 9.78], [2.1, 6.31, 12.8], [0.0, 4.2, 12.8], [0.0, 4.2, 15.77], [2.1, 6.31, 15.77], [2.1, 6.31, 18.75], [0.0, 4.2, 18.75], [0.0, 4.2, 21.72], [2.1, 6.31, 21.72], [2.24, 6.15, 24.71], [-0.02, 4.23, 24.73], [0.06, 3.99, 27.48], [-2.04, 2.16, 27.58], [-1.91, 3.23, 53.69], [-1.9, 9.49, 53.2], [-3.99, 5.42, 52.55], [-1.49, 7.4, 52.6], [0.7, 7.46, 52.02], [-4.32, 8.06, 51.38], [-2.27, 10.16, 51.31], [-2.9, 6.66, 50.8], [-2.76, 4.47, 50.2], [-0.63, 6.57, 50.21], [-2.66, 10.68, 49.34], [-2.42, 8.31, 48.96], [-4.53, 6.21, 48.96], [-0.08, 8.08, 48.53], [-2.06, 3.77, 47.7], [0.04, 5.87, 47.7], [-4.01, 7.81, 47.22], [-2.63, 6.43, 46.54], [-0.52, 8.53, 46.54], [-1.24, 5.05, 45.86], [-3.19, 9.1, 45.39], [-5.29, 7.0, 45.39], [-0.97, 8.98, 44.56], [-0.73, 6.64, 44.13], [-2.83, 4.54, 44.13], [-4.69, 8.5, 43.7], [-2.48, 8.39, 42.88], [-4.58, 6.28, 42.88], [-2.32, 6.13, 42.4], [-0.94, 4.75, 41.72], [1.16, 6.85, 41.72], [-1.65, 9.67, 41.04], [-1.5, 7.41, 40.56], [-3.6, 5.31, 40.56], [0.72, 7.29, 39.73], [-5.35, 7.05, 39.3], [-3.25, 9.16, 39.31], [-3.01, 6.82, 38.88], [-0.79, 6.7, 38.05], [-2.89, 4.6, 38.05], [-2.74, 10.74, 37.57], [-1.35, 9.36, 36.89], [-3.45, 7.26, 36.89], [0.03, 7.99, 36.21], [-6.12, 7.82, 35.73], [-4.01, 9.93, 35.73], [-3.9, 7.72, 34.92], [-3.66, 5.38, 34.47], [-1.55, 7.48, 34.46], [-1.32, 5.1, 34.12], [-5.4, 7.13, 33.22], [-3.3, 9.21, 33.21], [-1.07, 9.15, 32.62], [0.34, 7.74, 32.07], [-1.76, 5.64, 32.17], [-4.63, 8.41, 31.5], [-4.28, 6.18, 30.81], [-2.47, 8.45, 30.73], [-2.14, 6.29, 30.29], [-6.02, 8.43, 29.78], [-4.01, 9.54, 53.69], [0.2, 3.18, 53.2], [2.32, 3.32, 52.55], [0.61, 1.09, 52.6], [-5.6, 9.56, 52.02], [1.98, 5.96, 51.38], [-0.17, 3.85, 51.31], [3.4, 4.56, 50.8], [-4.86, 10.78, 50.2], [-6.94, 8.67, 50.21], [-0.56, 4.38, 49.34], [-0.32, 2.01, 48.96], [1.78, 4.11, 48.96], [-6.39, 10.19, 48.53], [-4.16, 10.07, 47.7], [-6.27, 7.97, 47.7], [2.3, 5.71, 47.22], [3.68, 4.33, 46.54], [1.58, 2.23, 46.54], [-3.34, 11.36, 45.86], [-1.08, 2.79, 45.39], [1.02, 4.89, 45.39], [1.13, 2.68, 44.56], [-7.04, 8.74, 44.13], [-4.93, 10.84, 44.13], [1.61, 6.4, 43.7], [-0.38, 2.08, 42.88], [1.72, 4.18, 42.88], [3.98, 4.02, 42.4], [-3.04, 11.05, 41.72], [-5.14, 8.95, 41.72], [0.45, 3.37, 41.04], [0.6, 1.1, 40.56], [2.71, 3.21, 40.56], [-5.59, 9.4, 39.73], [0.96, 4.95, 39.3], [-1.14, 2.85, 39.31], [3.3, 4.72, 38.88], [-7.1, 8.8, 38.05], [-5.0, 10.9, 38.05], [-0.64, 4.44, 37.57], [0.75, 3.06, 36.89], [2.85, 5.16, 36.89], [-6.27, 10.09, 36.21], [0.19, 5.72, 35.73], [-1.91, 3.62, 35.73], [2.41, 5.6, 34.91], [2.64, 3.29, 34.47], [0.53, 1.19, 34.45], [-3.44, 11.45, 34.01], [0.85, 5.01, 33.22], [-1.25, 2.91, 33.19], [0.99, 2.82, 32.56], [-5.97, 9.87, 32.08], [-3.82, 11.92, 32.01], [1.64, 6.22, 31.46], [2.0, 4.08, 30.8], [-0.47, 2.21, 30.65], [4.19, 4.21, 30.01], [0.02, 6.22, 29.81]], "largest_force_eV_per_A": 0.052}, "notes_on_the_results": {"warnings": ["Na₃AgO₂'s bare levels, and so the dipole, are those of its partly filled plane, and may be far from a real surface's. So may the line-up, where the crystals hardly bond."]}, "run_times": ["structure search with the learned potential PET-MAD and D3 (184 atoms): 321 s on 16 vCPUs (Intel Xeon).", "r²SCAN+rVV10 potentials and edges of a bulk crystal in our DFT code, 2 runs (2 to 12 atoms): 3 to 8 s each on 16 vCPUs (AMD EPYC).", "HSE06 band edges of a bulk crystal in our DFT code, 2 runs (2 to 12 atoms): 5 to 28 s each on 16 vCPUs (AMD EPYC, Intel Xeon).", "r²SCAN+rVV10 relaxation of a slab in our DFT code, 3 runs (64 to 184 atoms): 129 to 1,095 s each on 16 vCPUs (Intel Xeon).", "r²SCAN+rVV10 single point of a slab in our DFT code, 3 runs (64 to 184 atoms): 50 to 384 s each on 16 vCPUs (Intel Xeon)."]}